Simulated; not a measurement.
{"series": "Adsorption of SiMe3Cl on amorphous Al₂O₃", "what_changes": "how the surface is ended", "about": "These values are gathered from the members' own records, and the series may have further members that aren't given here. A pair of members is compared in the methods that have both. The methods disagree on it if two put it in opposite orders, each by more than any stated margin, and it's otherwise too close to tell if one is within that margin. Signs are counted likewise. A percentage is null where the mean size is within the margin. Agreement between methods doesn't show that they're right.", "quantities": [{"quantity": "adsorption energy, in eV", "methods_and_checks": ["Plane-wave PAW DFT, with one adsorbate in a periodic slab's cell. A learned potential proposed the poses, r²SCAN+rVV10 relaxed the best, and the other functionals took its lowest structure, which they relaxed again on metals and left as it was elsewhere, so another form may be lower in them. Each value is for the lowest structure found in which the adsorbate stays whole, counted from the clean slab and the free adsorbate, and is negative for binding. A member that reacted in every start, or in effect in its lowest structure, is missing. Reactions weren't searched for and no barrier was calculated, so a member with no remark on a lower product may be only metastable too. Members can also differ in their cell, as each one's coverage shows, and unlike surfaces in their slab's thickness and in how fully they're ended."], "members": [{"member": "bare amorphous Al₂O₃", "note": "0.9 per nm²; Cl bonded to the surface's Al at 2.43 Å; the search also met a lower product of a reaction, at -2.39 eV in r²SCAN+rVV10; its class is unchecked against measurements. ", "rev-vdW-DF2": -0.83, "RPBE-D3": -0.84, "HSE06-D3": -1.02, "ωB97M-V": -0.93}, {"member": "amorphous Al₂O₃ with 7.2 F per nm²", "note": "0.9 per nm²; Cl bonded to the surface's Al at 2.46 Å; counted from a metastable form of the clean slab; its class is unchecked against measurements", "r²SCAN+rVV10": -1.01, "rev-vdW-DF2": -0.91, "RPBE-D3": -0.9, "HSE06-D3": -1.08, "ωB97M-V": -1.03}, {"member": "amorphous Al₂O₃ with 7.2 OH per nm²", "note": "0.9 per nm²; hydrogen-bonded; counted from a metastable form of the clean slab; the search also met a lower product of a reaction, at -1.61 eV in r²SCAN+rVV10; its class is unchecked against measurements", "r²SCAN+rVV10": -0.71, "rev-vdW-DF2": -0.62, "RPBE-D3": -0.68, "HSE06-D3": -0.84, "ωB97M-V": -0.77}]}]}